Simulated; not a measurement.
{"material": "I-42m Cu₂ZnGeS₄(001) on Pnna GeAsSe(001)", "family": "junctions of semiconductors and insulators", "design": {"substrate": "GeAsSe", "film": "Cu2ZnGeS4", "fit": 1}, "method": "One abrupt interface between two stoichiometric slabs in vacuum, at 0 K, with the film strained to the substrate. Indices are on the axes of each space group's standard setting. Each crystal was relaxed beforehand in r²SCAN+rVV10 in VASP. The learned potential PET-MAD ranked its faces and endings, and with D3 chose the arrangement, and but for magnetic metals and some other magnets set the film's thinning and inner displacements and each slab's far face, which DFT holds as they are. r²SCAN+rVV10 in our DFT code (PAW, 480 eV, dipole correction) relaxed up to 6 Å on each side of the interface, and the same atoms of each slab alone, for up to three pairs of endings. The values are those of the pair with the highest work of separation less the cost of its two cuts, which is the potential's less what the bare slabs gain in DFT. Band edges are those of the unstrained bulk crystals in HSE06, plus any spin–orbit shift from r²SCAN in VASP, lined up by the atoms' potentials in each slab's middle, and followed to the interface along any field there.", "check_against_measurements": {"summary": "The valence offsets were compared with published measurements on 103 pairs, whatever face was measured, and the conduction offsets on 40, many of them derived from measured gaps. They were 0.91 and 0.93 eV off (root mean square). Half of the valence offsets were within 0.38 eV, but 19 missed by over 1 eV, and the worst by 3.9 eV. Sorted afterwards, those with a face that is said to be made neutral by a partly filled plane, or with a warning of a field, did no better than predicting no change, and those with a gap of over 6 eV were about 1.2 eV off. The work and the dipole are unchecked. About a fifth of the library was added after this comparison: most of its magnets, ordered alloys and semimetals, every crystal of over 24 atoms, and those with Pr, Nd or a noble gas.", "properties": {"valence offset": {"bar": "missed, with a mean error in a change of 0.92 eV, against a bar of 0.35 and 1.76 for predicting no change", "least_change_taken_as_resolved": "0.95 eV"}, "conduction offset": {"bar": "missed, with a mean error in a change of 0.70 eV, against a bar of 0.35 and 1.42 for predicting no change", "least_change_taken_as_resolved": "0.95 eV"}}}, "warnings": ["Nothing tests how far the two crystals would react in time, or whether this interface could be grown. Other faces, endings or oxygen contents can give very different values."], "caution": "Some of these results are doubtful; see the notes after them.", "substrate": {"formula": "GeAsSe", "space_group": "Pnna", "lattice_lengths_A": [5.091, 10.189, 11.843], "face": "(001)", "cells_in_the_ending": 1, "outer_planes_before_relaxing": "As₂Se₂, Ge₃ at 1.6 Å, Ge at 1.8 Å", "on_the_relaxed_bare_face": "each element's outermost atom lies at a depth of 0.0 Å for Se, 0.3 Å for As and 1.5 Å for Ge", "hse06_gap_eV": 2.28, "r2scan_rvv10_gap_without_spin_orbit_coupling_eV": 1.83, "spin_orbit_coupling_included": true, "bare_ionisation_energy_eV": 6.04, "bare_electron_affinity_eV": 3.76}, "film": {"formula": "Cu2ZnGeS4", "space_group": "I-42m", "lattice_lengths_A": [5.262, 5.262, 10.58], "face": "(001)", "cells_in_the_ending": 1, "outer_planes_before_relaxing": "Cu, S₂ at 1.3 Å, ZnGe at 2.6 Å (the cut goes through a plane of Cu₂, and leaves it partly filled, with Cu)", "on_the_relaxed_bare_face": "each element's outermost atom lies at a depth of 0.0 Å for Cu, 0.3 Å for S, 1.7 Å for Zn and 1.7 Å for Ge", "note": "The lattice lengths are the unstrained crystal's, and the bare levels the strained film's.", "hse06_gap_eV": 1.66, "r2scan_rvv10_gap_without_spin_orbit_coupling_eV": 0.8, "spin_orbit_coupling_included": true, "bare_ionisation_energy_eV": 5.31, "bare_electron_affinity_eV": 3.65}, "fit": "2 cells of Cu₂ZnGeS₄(001) on 1 of GeAsSe(001), with [010] along [100], in 51.9 Å² and 128 atoms; the film is strained by −3.2% and −3.2% in the plane and +4.1% along its normal", "values": {"valence_offset_eV": 1.25, "conduction_offset_eV": 0.64, "work_of_separation_J_per_m2": 0.59, "shortest_distance_across_A": 2.48, "interface_dipole_eV": 0.53, "alignment": "staggered (type II), with the lower conduction edge in GeAsSe and the higher valence edge in Cu₂ZnGeS₄"}, "standard_errors": {}, "definitions": {"valence_offset_eV": "The film's valence edge less the substrate's.", "conduction_offset_eV": "The film's conduction edge less the substrate's.", "work_of_separation_J_per_m2": "The energy to part the interface into two relaxed slabs, with the film still strained.", "shortest_distance_across_A": "The shortest distance between an atom of the substrate and one of the film.", "interface_dipole_eV": "How far joining raises the film's levels against the substrate's, from where a common vacuum level puts them."}, "search": ["the learned potential PET-MAD, with D3's dispersion, relaxed 32 placings, and has a work of separation of 0.65 J/m² for this one", "GeAsSe ends, before relaxing and in one cell of its face, in As₂Se₂, Ge₃ at 1.6 Å, Ge at 1.8 Å", "Cu₂ZnGeS₄ ends, before relaxing and in one cell of its face, in Cu, S₂ at 1.3 Å, ZnGe at 2.6 Å (the cut goes through a plane of Cu₂, and leaves it partly filled, with Cu)"], "other_endings": [], "bonding": "shortest distance across 2.48 Å (Cu–As, the film's atom first); contacts within 1.17 times their covalent radii and 0.7 Å of both atoms' shortest: Cu–As 3.9 per nm² at 2.48–2.49 Å, Cu–Se 3.9 per nm² at 2.50 Å", "structure": {"cell_A": [[5.091, 0.0, 0.0], [0.0, 10.189, 0.0], [0.0, 0.0, 64.0]], "symbols": "Se Se As As Ge Ge Ge Ge As As Se Se Se Se As As Ge Ge Ge Ge As As Se Se Se Se As As Ge Ge Ge Ge As As Se Se Se Se As As Ge Ge Ge Ge As As Se Se Cu S S Zn Ge S S Cu Cu S S Zn Ge S S Cu Cu S S Zn Ge S S Cu Cu S S Zn Ge S S Cu Cu S S Zn Ge S S Cu Cu S S Zn Ge S S Cu Cu S S Zn Ge S S Cu Cu S S Zn Ge S S Cu Cu S S Zn Ge S S Cu Cu S S Zn Ge S S Cu", "substrate_atoms": 48, "positions_from_the_learned_potential_A": [[4.74, 1.58, 7.52], [2.9, 8.61, 7.51], [0.4, 5.96, 7.79], [2.15, 4.23, 7.79], [3.82, 10.19, 9.0], [1.52, 7.64, 9.19], [1.03, 2.56, 9.19], [3.82, 5.1, 9.4], [0.41, 9.31, 10.6], [2.15, 0.88, 10.59], [4.72, 3.49, 10.87], [2.92, 6.7, 10.87], [0.36, 6.69, 13.49], [2.18, 3.5, 13.49], [4.69, 0.87, 13.73], [2.95, 9.32, 13.73], [1.27, 5.09, 14.98], [3.6, 2.55, 15.16], [4.04, 7.64, 15.16], [1.27, 0.0, 15.33], [4.69, 4.22, 16.58], [2.95, 5.97, 16.58], [0.36, 8.6, 16.82], [2.18, 1.59, 16.82], [4.73, 1.59, 19.42], [2.91, 8.6, 19.42], [0.4, 5.97, 19.65], [2.15, 4.22, 19.65], [3.82, 0.0, 20.9], [1.5, 7.64, 21.08], [1.05, 2.55, 21.08], [3.82, 5.09, 21.25], [0.4, 9.32, 22.5], [2.15, 0.87, 22.5], [4.73, 3.5, 22.74], [2.91, 6.69, 22.74], [0.41, 6.74, 25.41], [2.17, 3.48, 25.4], [4.71, 0.9, 25.55], [2.96, 9.32, 25.56], [1.28, 5.1, 26.86], [3.63, 2.53, 27.03], [4.04, 7.69, 27.03], [1.29, 0.01, 27.14], [4.72, 4.21, 28.44], [2.95, 5.98, 28.43], [0.29, 8.73, 28.73], [2.29, 1.49, 28.72], [3.82, 5.12, 56.49], [2.43, 6.64, 56.16], [0.12, 8.71, 56.17], [1.28, 5.13, 54.8], [3.82, 7.68, 54.75], [2.59, 8.94, 53.36], [5.06, 6.42, 53.36], [1.27, 7.68, 52.02], [3.82, 5.14, 52.0], [0.03, 8.98, 50.64], [2.51, 6.36, 50.64], [3.82, 7.67, 49.25], [1.27, 5.13, 49.25], [0.03, 6.37, 47.86], [2.52, 8.99, 47.86], [3.82, 5.13, 46.49], [1.28, 7.68, 46.5], [2.57, 6.44, 45.13], [5.06, 8.91, 45.14], [1.27, 5.13, 43.74], [3.81, 7.67, 43.74], [2.58, 8.92, 42.35], [5.06, 6.44, 42.36], [1.27, 7.68, 40.99], [3.82, 5.13, 41.0], [0.03, 8.98, 39.63], [2.51, 6.36, 39.63], [3.82, 7.67, 38.24], [1.27, 5.13, 38.24], [0.03, 6.37, 36.85], [2.52, 8.99, 36.85], [3.83, 5.12, 35.48], [1.28, 7.67, 35.47], [2.62, 6.45, 34.13], [5.09, 8.95, 34.13], [1.28, 5.13, 32.77], [3.84, 7.73, 32.73], [2.56, 8.85, 31.32], [0.13, 6.6, 31.4], [3.84, 0.01, 30.02], [3.82, 0.03, 56.49], [2.43, 1.54, 56.16], [0.12, 3.62, 56.17], [1.28, 0.03, 54.8], [3.82, 2.58, 54.75], [2.59, 3.84, 53.36], [5.06, 1.33, 53.36], [1.27, 2.59, 52.02], [3.82, 0.04, 52.0], [0.03, 3.89, 50.64], [2.51, 1.27, 50.64], [3.82, 2.58, 49.25], [1.27, 0.03, 49.25], [0.03, 1.27, 47.86], [2.52, 3.9, 47.86], [3.82, 0.04, 46.49], [1.28, 2.59, 46.5], [2.57, 1.34, 45.13], [5.06, 3.82, 45.14], [1.27, 0.03, 43.74], [3.81, 2.58, 43.74], [2.58, 3.82, 42.35], [5.06, 1.35, 42.36], [1.27, 2.59, 40.99], [3.82, 0.04, 41.0], [0.03, 3.89, 39.63], [2.51, 1.27, 39.63], [3.82, 2.58, 38.24], [1.27, 0.03, 38.24], [0.03, 1.27, 36.85], [2.52, 3.9, 36.85], [3.83, 0.03, 35.48], [1.28, 2.58, 35.47], [2.56, 1.31, 34.13], [5.04, 3.8, 34.13], [1.28, 0.04, 32.65], [3.81, 2.53, 32.72], [2.42, 3.66, 31.39], [5.09, 1.41, 31.31], [3.79, 5.16, 30.65]], "relaxed_positions_A": [[4.74, 1.58, 7.52], [2.9, 8.61, 7.51], [0.4, 5.96, 7.79], [2.15, 4.23, 7.79], [3.82, 10.19, 9.0], [1.52, 7.64, 9.19], [1.03, 2.56, 9.19], [3.82, 5.1, 9.4], [0.41, 9.31, 10.6], [2.15, 0.88, 10.59], [4.72, 3.49, 10.87], [2.92, 6.7, 10.87], [0.36, 6.69, 13.49], [2.18, 3.5, 13.49], [4.69, 0.87, 13.73], [2.95, 9.32, 13.73], [1.27, 5.09, 14.98], [3.6, 2.55, 15.16], [4.04, 7.64, 15.16], [1.27, 0.0, 15.33], [4.69, 4.22, 16.58], [2.95, 5.97, 16.58], [0.36, 8.6, 16.82], [2.18, 1.59, 16.82], [4.73, 1.59, 19.42], [2.91, 8.6, 19.42], [0.4, 5.97, 19.65], [2.15, 4.22, 19.65], [3.82, 0.0, 20.9], [1.5, 7.64, 21.08], [1.05, 2.55, 21.08], [3.82, 5.09, 21.25], [0.4, 9.32, 22.5], [2.15, 0.87, 22.5], [4.73, 3.5, 22.74], [2.91, 6.69, 22.74], [0.42, 6.77, 25.4], [2.16, 3.46, 25.4], [4.71, 0.89, 25.57], [2.96, 9.33, 25.57], [1.28, 5.11, 26.84], [3.63, 2.54, 27.03], [4.04, 7.69, 27.03], [1.29, 0.02, 27.18], [4.72, 4.23, 28.44], [2.94, 5.99, 28.43], [0.27, 8.73, 28.75], [2.3, 1.5, 28.74], [3.82, 5.12, 56.47], [2.44, 6.63, 56.15], [0.13, 8.7, 56.15], [1.28, 5.12, 54.79], [3.83, 7.67, 54.73], [2.59, 8.93, 53.35], [5.07, 6.41, 53.35], [1.28, 7.68, 52.01], [3.83, 5.13, 51.99], [0.03, 8.98, 50.63], [2.52, 6.36, 50.63], [3.82, 7.67, 49.24], [1.27, 5.12, 49.24], [0.04, 6.36, 47.85], [2.52, 8.98, 47.85], [3.82, 5.13, 46.48], [1.28, 7.68, 46.49], [2.58, 6.43, 45.12], [5.06, 8.91, 45.12], [1.28, 5.12, 43.73], [3.82, 7.67, 43.73], [2.58, 8.91, 42.34], [5.07, 6.44, 42.34], [1.28, 7.67, 40.97], [3.83, 5.13, 40.98], [0.03, 8.98, 39.62], [2.52, 6.36, 39.62], [3.82, 7.67, 38.22], [1.27, 5.12, 38.23], [0.04, 6.36, 36.84], [2.52, 8.98, 36.84], [3.83, 5.13, 35.48], [1.28, 7.68, 35.47], [2.61, 6.45, 34.12], [5.08, 8.94, 34.12], [1.28, 5.12, 32.77], [3.83, 7.72, 32.74], [2.55, 8.84, 31.3], [0.12, 6.58, 31.38], [3.83, 0.02, 30.05], [3.82, 0.02, 56.47], [2.44, 1.54, 56.15], [0.13, 3.61, 56.15], [1.28, 0.03, 54.79], [3.83, 2.58, 54.73], [2.59, 3.84, 53.35], [5.07, 1.32, 53.35], [1.28, 2.58, 52.01], [3.83, 0.04, 51.99], [0.03, 3.88, 50.63], [2.52, 1.26, 50.63], [3.82, 2.57, 49.24], [1.27, 0.03, 49.24], [0.04, 1.27, 47.85], [2.52, 3.89, 47.85], [3.82, 0.03, 46.48], [1.28, 2.58, 46.49], [2.58, 1.34, 45.12], [5.06, 3.81, 45.12], [1.28, 0.03, 43.73], [3.82, 2.57, 43.73], [2.58, 3.82, 42.34], [5.07, 1.34, 42.34], [1.28, 2.58, 40.97], [3.83, 0.03, 40.98], [0.03, 3.88, 39.62], [2.52, 1.26, 39.62], [3.82, 2.57, 38.22], [1.27, 0.03, 38.23], [0.04, 1.27, 36.84], [2.52, 3.89, 36.84], [3.83, 0.03, 35.48], [1.28, 2.58, 35.47], [2.57, 1.31, 34.12], [5.04, 3.8, 34.12], [1.28, 0.03, 32.66], [3.82, 2.53, 32.73], [2.44, 3.66, 31.38], [5.1, 1.41, 31.3], [3.82, 5.13, 30.58]], "largest_force_eV_per_A": 0.042}, "notes_on_the_results": {"known_limit": "Our DFT code often warns that a k-mesh, which is shifted off Γ, lacks the crystal's symmetry. For 107 bulk crystals with that warning, the HSE06 gaps were within 0.1 eV of VASP's. Its effect on the slabs is untested. ", "warnings": ["Cu₂ZnGeS₄'s bare levels, and so the dipole, are those of its partly filled plane, and may be far from a real surface's. So may the line-up, where the crystals hardly bond."]}, "run_times": ["structure search with the learned potential PET-MAD and D3 (128 atoms): 280 s on 16 vCPUs (AMD EPYC).", "r²SCAN+rVV10 potentials and edges of a bulk crystal in our DFT code, 2 runs (8 to 24 atoms): 7 to 32 s each on 16 vCPUs (AMD EPYC, Intel Xeon).", "HSE06 band edges of a bulk crystal in our DFT code (24 atoms): 33 s on 60 vCPUs (Intel Xeon).", "HSE06 band edges of a bulk crystal in our DFT code (8 atoms): 18 s on 16 vCPUs (AMD EPYC).", "r²SCAN+rVV10 relaxation of a slab in our DFT code, 3 runs (48 to 128 atoms): 33 to 282 s each on 16 vCPUs (AMD EPYC).", "r²SCAN+rVV10 single point of a slab in our DFT code, 3 runs (48 to 128 atoms): 46 to 108 s each on 16 vCPUs (AMD EPYC, Intel Xeon)."]}